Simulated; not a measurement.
{"material": "C2/m BiSe₂(100) on Pmc2₁ ScAlN₂(110) [wurtzite (10-10)]", "family": "junctions of semiconductors and insulators", "design": {"substrate": "ScAlN2", "film": "BiSe2", "fit": 1}, "method": "One abrupt interface between two stoichiometric slabs in vacuum, at 0 K, with the film strained to the substrate. Indices are on the axes of each space group's standard setting. Each crystal was relaxed beforehand in r²SCAN+rVV10 in VASP. The learned potential PET-MAD ranked its faces and endings, and with D3 chose the arrangement, and but for magnetic metals and some other magnets set the film's thinning and inner displacements and each slab's far face, which DFT holds as they are. r²SCAN+rVV10 in our DFT code (PAW, 480 eV, dipole correction) relaxed up to 6 Å on each side of the interface, and the same atoms of each slab alone, for up to three pairs of endings. The values are those of the pair with the highest work of separation less the cost of its two cuts, which is the potential's less what the bare slabs gain in DFT. Band edges are those of the unstrained bulk crystals in HSE06, plus any spin–orbit shift, lined up by the atoms' potentials in each slab's middle, and followed to the interface along any field there. The spin–orbit shifts of BiSe₂ are HSE06's own, on that build. They're how far the whole zone's edges move, against the mean potential, when the coupling is turned on.", "check_against_measurements": {"summary": "The valence offsets were compared with published measurements on 103 pairs, whatever face was measured, and the conduction offsets on 40, many of them derived from measured gaps. They were 0.91 and 0.93 eV off (root mean square). Half of the valence offsets were within 0.38 eV, but 19 missed by over 1 eV, and the worst by 3.9 eV. Sorted afterwards, those with a face that is said to be made neutral by a partly filled plane, or with a warning of a field, did no better than predicting no change, and those with a gap of over 6 eV were about 1.2 eV off. The work and the dipole are unchecked. About a fifth of the library was added after this comparison: most of its magnets, ordered alloys and semimetals, every crystal of over 24 atoms, and those with Pr, Nd or a noble gas.", "properties": {"valence offset": {"bar": "missed, with a mean error in a change of 0.92 eV, against a bar of 0.35 and 1.76 for predicting no change", "least_change_taken_as_resolved": "0.95 eV"}, "conduction offset": {"bar": "missed, with a mean error in a change of 0.70 eV, against a bar of 0.35 and 1.42 for predicting no change", "least_change_taken_as_resolved": "0.95 eV"}}}, "known_limit": "Our DFT code often warns that a k-mesh, which is shifted off Γ, lacks the crystal's symmetry. For 107 bulk crystals with that warning, the HSE06 gaps were within 0.1 eV of VASP's. Its effect on the slabs is untested.", "warnings": ["ScAlN₂ is a small ordered cell, which stands for a crystal whose mixed atoms are usually disordered. Its gap and band edges may differ from a random one's by a few tenths of an eV.", "Nothing tests how far the two crystals would react in time, or whether this interface could be grown. Other faces, endings or oxygen contents can give very different values."], "caution": "Some of these results are doubtful; see the notes after them.", "substrate": {"formula": "ScAlN2", "space_group": "Pmc2_1", "lattice_lengths_A": [3.322, 5.916, 4.934], "face": "(110)", "cells_in_the_ending": 1, "outer_planes_before_relaxing": "ScAlN₂, ScAlN₂ at 1.0 Å, ScAlN₂ at 3.0 Å", "on_the_relaxed_bare_face": "each element's outermost atom lies at a depth of 0.0 Å for Sc, 0.1 Å for N and 0.5 Å for Al", "hse06_gap_eV": 4.21, "r2scan_rvv10_gap_without_spin_orbit_coupling_eV": 3.37, "spin_orbit_coupling_included": false, "bare_ionisation_energy_eV": 5.17, "bare_electron_affinity_eV": 0.96}, "film": {"formula": "BiSe2", "space_group": "C2/m", "lattice_lengths_A": [16.756, 4.162, 12.138], "face": "(100)", "cells_in_the_ending": 1, "outer_planes_before_relaxing": "BiSe, Se at 0.7 Å, Bi at 1.3 Å, Se at 1.7 Å", "on_the_relaxed_bare_face": "each element's outermost atom lies at a depth of 0.0 Å for Se and 1.8 Å for Bi", "note": "The lattice lengths are the unstrained crystal's, and the bare levels the strained film's.", "hse06_gap_eV": 0.7, "r2scan_rvv10_gap_without_spin_orbit_coupling_eV": 1.05, "spin_orbit_coupling_included": true, "bare_ionisation_energy_eV": 6.03, "bare_electron_affinity_eV": 5.33}, "fit": "2 cells of BiSe₂(100) on 3 of ScAlN₂(110), with [010] along [1-11], in 100.4 Å² and 264 atoms; the film is strained by +1.4% and −2.0% in the plane and +0.3% along its normal", "values": {"valence_offset_eV": 1.0, "conduction_offset_eV": -2.51, "work_of_separation_J_per_m2": 1.26, "shortest_distance_across_A": 1.91, "interface_dipole_eV": 1.86, "alignment": "straddling (type I), with the lower conduction edge in BiSe₂ and the higher valence edge in BiSe₂"}, "standard_errors": {}, "definitions": {"valence_offset_eV": "The film's valence edge less the substrate's.", "conduction_offset_eV": "The film's conduction edge less the substrate's.", "work_of_separation_J_per_m2": "The energy to part the interface into two relaxed slabs, with the film still strained.", "shortest_distance_across_A": "The shortest distance between an atom of the substrate and one of the film.", "interface_dipole_eV": "How far joining raises the film's levels against the substrate's, from where a common vacuum level puts them."}, "search": ["the learned potential PET-MAD, with D3's dispersion, relaxed 32 placings, and has a work of separation of 1.23 J/m² for this one", "ScAlN₂ ends, before relaxing and in one cell of its face, in ScAlN₂, ScAlN₂ at 1.0 Å, ScAlN₂ at 3.0 Å", "BiSe₂ ends, before relaxing and in one cell of its face, in BiSe, Se at 0.7 Å, Bi at 1.3 Å, Se at 1.7 Å", "ScAlN₂'s indices are on its ordered cell's axes, and its (110) is the (10-10) face of its parent wurtzite"], "other_endings": [], "bonding": "shortest distance across 1.91 Å (Se–N, the film's atom first); contacts within 1.17 times their covalent radii and 0.7 Å of both atoms' shortest: Se–N 2.0 per nm² at 1.91–1.95 Å, Bi–N 2.0 per nm² at 2.26–2.35 Å, Se–Al 2.0 per nm² at 2.46–2.50 Å, Se–Sc 4.0 per nm² at 2.65–3.02 Å", "structure": {"cell_A": [[4.934, 6.784, 0.0], [-9.868, 6.784, 0.0], [0.0, 0.0, 60.48]], "symbols": "N Sc Al N N Al Sc N N Sc Al N N Al Sc N N Sc Al N N Al Sc N N Sc Al N N Al Sc N N Sc Al N N Al Sc N N Sc Al N N Al Sc N N Sc Al N N Al Sc N N Sc Al N N Al Sc N N Sc Al N N Al Sc N N Sc Al N N Al Sc N N Sc Al N N Al Sc N N Sc Al N N Al Sc N N Sc Al N N Al Sc N N Sc Al N N Al Sc N N Sc Al N N Al Sc N N Sc Al N N Al Sc N N Sc Al N N Al Sc N N Sc Al N N Al Sc N N Sc Al N N Al Sc N N Sc Al N N Al Sc N N Sc Al N N Al Sc N Se Bi Se Bi Se Se Se Se Bi Se Bi Se Se Bi Se Bi Se Se Se Se Bi Se Bi Se Se Bi Se Bi Se Se Se Se Bi Se Bi Se Se Bi Se Bi Se Se Se Se Bi Se Bi Se Se Bi Se Bi Se Se Se Se Bi Se Bi Se Se Bi Se Bi Se Se Se Se Bi Se Bi Se Se Bi Se Bi Se Se Se Se Bi Se Bi Se Se Bi Se Bi Se Se Se Se Bi Se Bi Se", "substrate_atoms": 168, "positions_from_the_learned_potential_A": [[-5.37, 4.73, 7.25], [-2.42, 11.46, 7.09], [-2.27, 8.01, 7.57], [-0.53, 7.91, 7.21], [-7.93, 6.41, 8.02], [-4.9, 13.14, 8.05], [-0.01, 9.66, 8.08], [-2.77, 9.68, 8.18], [-5.26, 6.38, 10.02], [-7.41, 6.29, 10.05], [-2.37, 9.66, 10.1], [-0.5, 9.54, 10.11], [-2.96, 8.08, 10.91], [-4.86, 7.99, 10.98], [-4.94, 4.52, 11.02], [-2.78, 11.26, 11.07], [-0.31, 8.01, 12.89], [-2.47, 7.97, 12.91], [-2.38, 11.28, 12.95], [-5.43, 4.39, 13.01], [-2.96, 9.74, 13.82], [-4.84, 9.63, 13.88], [-4.94, 6.16, 13.92], [-7.71, 6.12, 13.95], [-0.31, 9.64, 15.78], [-2.47, 9.59, 15.8], [-7.31, 6.12, 15.85], [-5.43, 6.02, 15.91], [-2.96, 11.36, 16.72], [-4.84, 11.26, 16.78], [-0.0, 7.78, 16.82], [-2.77, 7.74, 16.84], [-5.24, 4.48, 18.68], [-2.47, 11.22, 18.7], [-2.38, 7.75, 18.75], [-0.5, 7.64, 18.8], [-7.9, 6.2, 19.61], [-4.84, 12.88, 19.67], [-0.0, 9.41, 19.72], [-2.77, 9.37, 19.74], [-5.23, 6.12, 21.59], [-7.38, 6.1, 21.6], [-2.37, 9.39, 21.63], [-0.49, 9.31, 21.71], [-2.97, 7.86, 22.49], [-4.83, 7.74, 22.56], [-4.95, 4.29, 22.63], [-2.72, 11.02, 22.62], [-0.24, 7.71, 24.39], [-2.43, 7.77, 24.48], [-2.31, 10.97, 24.52], [-5.35, 4.2, 24.72], [-2.9, 9.49, 25.38], [-4.7, 9.43, 25.26], [-4.71, 5.93, 25.66], [-7.92, 5.81, 25.28], [-5.37, 11.51, 7.25], [2.52, 4.68, 7.09], [-7.2, 8.01, 7.57], [-5.46, 7.91, 7.21], [1.93, 6.41, 8.02], [0.04, 6.36, 8.05], [-4.94, 9.66, 8.08], [-7.7, 9.68, 8.18], [4.61, 6.38, 10.02], [2.46, 6.29, 10.05], [-7.3, 9.66, 10.1], [-5.43, 9.54, 10.11], [-7.9, 8.08, 10.91], [0.08, 1.21, 10.98], [-4.94, 11.3, 11.02], [2.16, 4.48, 11.07], [-5.24, 8.01, 12.89], [-7.4, 7.97, 12.91], [2.56, 4.5, 12.95], [-5.43, 11.18, 13.01], [1.97, 2.95, 13.82], [0.09, 2.85, 13.88], [-4.94, 12.94, 13.92], [2.16, 6.12, 13.95], [-5.24, 9.64, 15.78], [-7.4, 9.59, 15.8], [2.56, 6.12, 15.85], [-5.43, 12.8, 15.91], [1.97, 4.58, 16.72], [0.09, 4.47, 16.78], [-4.94, 7.78, 16.82], [-7.71, 7.74, 16.84], [-5.24, 11.26, 18.68], [2.46, 4.44, 18.7], [-7.31, 7.75, 18.75], [-5.43, 7.64, 18.8], [1.97, 6.2, 19.61], [0.09, 6.1, 19.67], [-4.94, 9.41, 19.72], [-7.71, 9.37, 19.74], [-5.24, 12.88, 21.55], [2.47, 6.04, 21.59], [-7.33, 9.39, 21.66], [-5.45, 9.3, 21.72], [-7.9, 7.85, 22.59], [0.08, 0.92, 22.54], [-4.9, 11.07, 22.58], [2.09, 4.21, 22.67], [-5.2, 7.72, 24.53], [-7.37, 7.72, 24.57], [2.41, 4.22, 24.58], [-5.56, 10.93, 24.52], [1.76, 2.67, 25.57], [-0.06, 2.52, 25.19], [-5.12, 12.63, 25.54], [2.1, 5.85, 25.55], [-0.44, 4.73, 7.25], [-2.42, 4.68, 7.09], [2.67, 8.01, 7.57], [-0.53, 1.12, 7.21], [-3.0, 6.41, 8.02], [-4.9, 6.36, 8.05], [-0.01, 2.88, 8.08], [-2.77, 2.9, 8.18], [-0.33, 6.38, 10.02], [-2.48, 6.29, 10.05], [-2.37, 2.87, 10.1], [-0.5, 2.75, 10.11], [1.97, 8.08, 10.91], [0.08, 7.99, 10.98], [-0.01, 4.52, 11.02], [-2.78, 4.48, 11.07], [-0.31, 1.23, 12.89], [2.46, 7.97, 12.91], [-2.38, 4.5, 12.95], [-0.5, 4.39, 13.01], [-2.96, 2.95, 13.82], [0.09, 9.63, 13.88], [-0.0, 6.16, 13.92], [-2.77, 6.12, 13.95], [-0.31, 2.85, 15.78], [-2.47, 2.81, 15.8], [-2.38, 6.12, 15.85], [-0.5, 6.02, 15.91], [-2.96, 4.58, 16.72], [-4.84, 4.47, 16.78], [-0.0, 1.0, 16.82], [2.16, 7.74, 16.84], [-0.31, 4.48, 18.68], [-2.47, 4.44, 18.7], [2.56, 7.75, 18.75], [-0.5, 0.86, 18.8], [-2.96, 6.2, 19.61], [-4.84, 6.1, 19.67], [-0.0, 2.63, 19.72], [-2.77, 2.59, 19.74], [-0.34, 6.12, 21.54], [-2.5, 6.08, 21.59], [-2.38, 2.58, 21.62], [-0.5, 2.49, 21.71], [1.96, 7.81, 22.47], [0.08, 7.72, 22.5], [-0.04, 4.3, 22.57], [-2.8, 4.2, 22.59], [-0.42, 0.86, 24.39], [2.32, 7.65, 24.47], [-2.39, 4.3, 24.45], [-0.51, 4.19, 24.57], [-2.98, 2.75, 25.38], [0.06, 9.29, 25.42], [-0.33, 5.94, 25.68], [-2.67, 5.89, 25.39], [-5.34, 11.96, 53.39], [-6.31, 4.4, 52.65], [-3.91, 3.69, 52.21], [-9.51, 7.22, 51.61], [-0.13, 3.36, 51.45], [-2.77, 9.54, 50.78], [-6.65, 7.86, 49.78], [1.48, 7.32, 49.3], [-3.84, 3.39, 48.92], [0.04, 0.67, 48.21], [-7.61, 5.96, 47.66], [-1.52, 9.46, 47.51], [-2.84, 2.65, 46.44], [0.78, 2.76, 46.29], [-4.44, 11.43, 45.72], [-0.45, 8.69, 45.12], [-5.81, 4.76, 44.77], [-0.28, 0.94, 44.14], [-2.05, 2.15, 43.14], [-6.38, 5.11, 42.51], [-4.35, 11.35, 42.16], [-2.83, 5.22, 41.56], [1.82, 7.11, 40.99], [-9.36, 7.22, 40.84], [-3.28, 10.58, 39.77], [-4.59, 3.91, 39.62], [-2.41, 2.41, 39.04], [-8.29, 6.45, 38.44], [1.15, 2.52, 38.1], [-0.72, 8.88, 37.47], [-4.95, 6.69, 36.47], [3.05, 6.25, 35.84], [-2.32, 2.33, 35.49], [-8.2, 6.37, 34.89], [-6.02, 4.86, 34.32], [0.07, 8.37, 34.16], [-1.25, 1.56, 33.1], [-7.49, 8.45, 32.95], [-2.8, 10.36, 32.4], [1.15, 7.65, 31.81], [-4.2, 3.72, 31.21], [-8.65, 6.63, 30.68], [-0.26, 1.35, 29.65], [-5.25, 4.43, 29.15], [-3.59, 10.5, 29.57], [-1.88, 2.44, 26.9], [2.14, 6.54, 27.73], [-7.22, 6.11, 27.06], [-7.81, 8.57, 53.39], [-3.84, 7.79, 52.65], [-1.44, 7.09, 52.21], [-7.04, 10.62, 51.61], [2.34, 6.76, 51.45], [-5.24, 6.15, 50.78], [-4.18, 11.25, 49.78], [-0.99, 3.92, 49.3], [-1.37, 6.78, 48.92], [2.51, 4.07, 48.21], [-5.15, 9.35, 47.66], [-3.99, 6.07, 47.51], [-0.37, 6.04, 46.44], [3.25, 6.16, 46.29], [-6.9, 8.04, 45.72], [-2.92, 5.3, 45.12], [-3.35, 8.15, 44.77], [2.19, 4.34, 44.14], [0.42, 5.54, 43.14], [-3.92, 8.5, 42.51], [-6.82, 7.96, 42.16], [-0.36, 8.61, 41.56], [-0.65, 3.72, 40.99], [-6.89, 10.61, 40.84], [-5.75, 7.19, 39.77], [-2.12, 7.3, 39.62], [0.06, 5.8, 39.04], [-5.82, 9.84, 38.44], [3.62, 5.91, 38.1], [-3.18, 5.48, 37.47], [-2.49, 10.08, 36.47], [0.58, 2.86, 35.84], [0.15, 5.72, 35.49], [-5.74, 9.76, 34.89], [-3.55, 8.26, 34.32], [-2.39, 4.98, 34.16], [1.22, 4.95, 33.1], [-5.03, 11.84, 32.95], [-5.32, 6.9, 32.39], [-1.36, 4.25, 31.75], [-1.85, 7.13, 31.33], [-6.16, 10.18, 30.8], [0.16, 4.67, 28.27], [-2.92, 7.64, 29.26], [-5.64, 7.11, 29.62], [-0.15, 8.06, 27.58], [1.88, 2.62, 27.83], [-5.36, 10.53, 27.46]], "relaxed_positions_A": [[-5.37, 4.73, 7.25], [-2.42, 11.46, 7.09], [-2.27, 8.01, 7.57], [-0.53, 7.91, 7.21], [-7.93, 6.41, 8.02], [-4.9, 13.14, 8.05], [-0.01, 9.66, 8.08], [-2.77, 9.68, 8.18], [-5.26, 6.38, 10.02], [-7.41, 6.29, 10.05], [-2.37, 9.66, 10.1], [-0.5, 9.54, 10.11], [-2.96, 8.08, 10.91], [-4.86, 7.99, 10.98], [-4.94, 4.52, 11.02], [-2.78, 11.26, 11.07], [-0.31, 8.01, 12.89], [-2.47, 7.97, 12.91], [-2.38, 11.28, 12.95], [-5.43, 4.39, 13.01], [-2.96, 9.74, 13.82], [-4.84, 9.63, 13.88], [-4.94, 6.16, 13.92], [-7.71, 6.12, 13.95], [-0.31, 9.64, 15.78], [-2.47, 9.59, 15.8], [-7.31, 6.12, 15.85], [-5.43, 6.02, 15.91], [-2.96, 11.36, 16.72], [-4.84, 11.26, 16.78], [-0.0, 7.78, 16.82], [-2.77, 7.74, 16.84], [-5.24, 4.48, 18.68], [-2.47, 11.22, 18.7], [-2.38, 7.75, 18.75], [-0.5, 7.64, 18.8], [-7.9, 6.2, 19.61], [-4.84, 12.88, 19.67], [-0.0, 9.41, 19.72], [-2.77, 9.37, 19.74], [-5.25, 6.11, 21.57], [-7.41, 6.1, 21.62], [-2.36, 9.39, 21.62], [-0.48, 9.3, 21.7], [-2.97, 7.85, 22.46], [-4.83, 7.73, 22.55], [-4.94, 4.29, 22.63], [-2.75, 11.01, 22.58], [-0.25, 7.71, 24.36], [-2.42, 7.77, 24.45], [-2.3, 10.97, 24.46], [-5.36, 4.21, 24.69], [-2.92, 9.52, 25.31], [-4.69, 9.35, 25.28], [-4.68, 5.98, 25.66], [-7.92, 5.81, 25.09], [-5.37, 11.51, 7.25], [2.52, 4.68, 7.09], [-7.2, 8.01, 7.57], [-5.46, 7.91, 7.21], [1.93, 6.41, 8.02], [0.04, 6.36, 8.05], [-4.94, 9.66, 8.08], [-7.7, 9.68, 8.18], [4.61, 6.38, 10.02], [2.46, 6.29, 10.05], [-7.3, 9.66, 10.1], [-5.43, 9.54, 10.11], [-7.9, 8.08, 10.91], [0.08, 1.21, 10.98], [-4.94, 11.3, 11.02], [2.16, 4.48, 11.07], [-5.24, 8.01, 12.89], [-7.4, 7.97, 12.91], [2.56, 4.5, 12.95], [-5.43, 11.18, 13.01], [1.97, 2.95, 13.82], [0.09, 2.85, 13.88], [-4.94, 12.94, 13.92], [2.16, 6.12, 13.95], [-5.24, 9.64, 15.78], [-7.4, 9.59, 15.8], [2.56, 6.12, 15.85], [-5.43, 12.8, 15.91], [1.97, 4.58, 16.72], [0.09, 4.47, 16.78], [-4.94, 7.78, 16.82], [-7.71, 7.74, 16.84], [-5.24, 11.26, 18.68], [2.46, 4.44, 18.7], [-7.31, 7.75, 18.75], [-5.43, 7.64, 18.8], [1.97, 6.2, 19.61], [0.09, 6.1, 19.67], [-4.94, 9.41, 19.72], [-7.71, 9.37, 19.74], [-5.23, 12.87, 21.58], [2.47, 6.04, 21.6], [-7.32, 9.39, 21.68], [-5.44, 9.31, 21.72], [-7.89, 7.86, 22.59], [0.08, 0.92, 22.57], [-4.93, 11.06, 22.67], [2.13, 4.22, 22.72], [-5.21, 7.7, 24.47], [-7.36, 7.76, 24.59], [2.41, 4.24, 24.68], [-5.56, 10.89, 24.68], [1.78, 2.7, 25.63], [-0.05, 2.52, 25.26], [-5.03, 12.66, 25.59], [1.98, 5.89, 25.6], [-0.44, 4.73, 7.25], [-2.42, 4.68, 7.09], [2.67, 8.01, 7.57], [-0.53, 1.12, 7.21], [-3.0, 6.41, 8.02], [-4.9, 6.36, 8.05], [-0.01, 2.88, 8.08], [-2.77, 2.9, 8.18], [-0.33, 6.38, 10.02], [-2.48, 6.29, 10.05], [-2.37, 2.87, 10.1], [-0.5, 2.75, 10.11], [1.97, 8.08, 10.91], [0.08, 7.99, 10.98], [-0.01, 4.52, 11.02], [-2.78, 4.48, 11.07], [-0.31, 1.23, 12.89], [2.46, 7.97, 12.91], [-2.38, 4.5, 12.95], [-0.5, 4.39, 13.01], [-2.96, 2.95, 13.82], [0.09, 9.63, 13.88], [-0.0, 6.16, 13.92], [-2.77, 6.12, 13.95], [-0.31, 2.85, 15.78], [-2.47, 2.81, 15.8], [-2.38, 6.12, 15.85], [-0.5, 6.02, 15.91], [-2.96, 4.58, 16.72], [-4.84, 4.47, 16.78], [-0.0, 1.0, 16.82], [2.16, 7.74, 16.84], [-0.31, 4.48, 18.68], [-2.47, 4.44, 18.7], [2.56, 7.75, 18.75], [-0.5, 0.86, 18.8], [-2.96, 6.2, 19.61], [-4.84, 6.1, 19.67], [-0.0, 2.63, 19.72], [-2.77, 2.59, 19.74], [-0.32, 6.1, 21.54], [-2.48, 6.07, 21.6], [-2.37, 2.57, 21.62], [-0.48, 2.49, 21.7], [1.99, 7.8, 22.48], [0.1, 7.72, 22.5], [-0.01, 4.29, 22.6], [-2.8, 4.18, 22.56], [-0.41, 0.88, 24.42], [2.32, 7.66, 24.51], [-2.4, 4.28, 24.42], [-0.52, 4.17, 24.57], [-3.02, 2.76, 25.36], [0.03, 9.31, 25.41], [-0.33, 5.95, 25.67], [-2.69, 5.89, 25.27], [-5.29, 11.79, 53.37], [-6.26, 4.23, 52.63], [-3.86, 3.52, 52.19], [-9.46, 7.05, 51.59], [-0.08, 3.19, 51.43], [-2.72, 9.37, 50.76], [-6.59, 7.69, 49.76], [1.53, 7.14, 49.28], [-3.78, 3.21, 48.9], [0.09, 0.5, 48.19], [-7.56, 5.79, 47.64], [-1.46, 9.29, 47.49], [-2.79, 2.48, 46.42], [0.84, 2.59, 46.27], [-4.38, 11.26, 45.7], [-0.4, 8.52, 45.1], [-5.76, 4.59, 44.75], [-0.23, 0.77, 44.12], [-2.0, 1.98, 43.12], [-6.33, 4.93, 42.49], [-4.29, 11.18, 42.14], [-2.78, 5.05, 41.54], [1.87, 6.93, 40.97], [-9.3, 7.05, 40.82], [-3.22, 10.41, 39.75], [-4.54, 3.74, 39.6], [-2.35, 2.23, 39.02], [-8.23, 6.28, 38.42], [1.21, 2.34, 38.08], [-0.66, 8.7, 37.45], [-4.9, 6.52, 36.44], [3.1, 6.08, 35.82], [-2.26, 2.15, 35.47], [-8.15, 6.2, 34.87], [-5.97, 4.69, 34.29], [0.13, 8.2, 34.14], [-1.19, 1.38, 33.08], [-7.44, 8.28, 32.93], [-2.74, 10.17, 32.36], [0.92, 7.39, 31.7], [-4.17, 3.57, 31.25], [-8.7, 6.48, 30.68], [-0.07, 1.43, 29.65], [-5.09, 4.26, 29.17], [-3.78, 10.32, 29.35], [-1.93, 2.49, 26.91], [1.96, 6.71, 27.8], [-7.4, 6.11, 26.94], [-7.75, 8.4, 53.37], [-3.79, 7.62, 52.63], [-1.39, 6.91, 52.19], [-6.99, 10.44, 51.59], [2.39, 6.58, 51.43], [-5.18, 5.98, 50.76], [-4.12, 11.08, 49.76], [-0.94, 3.75, 49.28], [-1.32, 6.6, 48.9], [2.56, 3.89, 48.19], [-5.09, 9.18, 47.64], [-3.93, 5.9, 47.49], [-0.32, 5.87, 46.42], [3.3, 5.98, 46.27], [-6.85, 7.87, 45.7], [-2.86, 5.13, 45.1], [-3.29, 7.98, 44.75], [2.24, 4.16, 44.12], [0.47, 5.37, 43.12], [-3.86, 8.32, 42.49], [-6.76, 7.79, 42.14], [-0.31, 8.44, 41.54], [-0.6, 3.54, 40.97], [-6.84, 10.44, 40.82], [-5.69, 7.02, 39.75], [-2.07, 7.13, 39.6], [0.11, 5.62, 39.02], [-5.77, 9.67, 38.42], [3.67, 5.74, 38.08], [-3.13, 5.31, 37.45], [-2.43, 9.91, 36.44], [0.64, 2.69, 35.82], [0.2, 5.54, 35.47], [-5.68, 9.59, 34.87], [-3.5, 8.08, 34.29], [-2.34, 4.8, 34.14], [1.27, 4.77, 33.08], [-4.97, 11.67, 32.93], [-5.2, 6.72, 32.38], [-1.3, 4.19, 31.68], [-1.69, 6.88, 31.1], [-6.17, 9.96, 30.82], [0.14, 4.62, 28.34], [-4.19, 8.04, 27.75], [-5.82, 6.87, 29.65], [-0.43, 8.1, 27.5], [2.05, 2.76, 27.88], [-5.68, 11.55, 27.91]], "largest_force_eV_per_A": 0.066}, "notes_on_the_results": {"warnings": ["Alone, the slab of BiSe₂ has states deep in its gap, as a face that isn't fully reconstructed does. Its bare levels, the dipole and the work may therefore be far from a real surface's, and so may the line-up where the crystals hardly bond.", "The joined cell has rearranged, moving an atom of Se in BiSe₂ by 2.5 Å, and another search could end elsewhere.", "The crystals have begun to react or mix, and the values include that. These atoms have lost at least half of their shortest bonds to their own crystal, and are bonded to the other: 2 Se of BiSe₂ (from Se to Sc).", "Alone, the slab of BiSe₂ has rearranged, moving an atom of Se by 3.2 Å. Its bare levels are that slab's, and the work is measured against it.", "The comparison with measurements had no search of the whole zone, and took every spin–orbit shift from r²SCAN, so it doesn't test how the edges of BiSe₂ are found here."]}, "run_times": ["structure search with the learned potential PET-MAD and D3 (264 atoms): 668 s on 16 vCPUs (AMD EPYC).", "r²SCAN+rVV10 potentials and edges of a bulk crystal in our DFT code, 2 runs (8 to 12 atoms): 4 to 14 s each on 16 vCPUs (AMD EPYC).", "HSE06 band edges of a bulk crystal in our DFT code, 2 runs (8 to 12 atoms): 5 to 15 s each on 16 vCPUs (AMD EPYC).", "r²SCAN+rVV10 relaxation of a slab in our DFT code, 3 runs (96 to 264 atoms): 105 to 2,406 s each on 16 vCPUs (AMD EPYC, Intel Xeon).", "r²SCAN+rVV10 single point of a slab in our DFT code (264 atoms): 392 s on 60 vCPUs (Intel Xeon).", "r²SCAN+rVV10 single point of a slab in our DFT code, 2 runs (96 to 168 atoms): 108 to 116 s each on 16 vCPUs (Intel Xeon).", "HSE06 band edges of ScAlN₂, at listed points and over the zone, in our DFT code (8 atoms): 7 s on 16 vCPUs (Intel Xeon).", "HSE06 band edges of BiSe₂, at listed points and over the zone, in our DFT code (12 atoms): 23 s on 16 vCPUs (AMD EPYC).", "HSE06 band edges of BiSe₂ over the zone, without and with spin–orbit coupling, each started from r²SCAN, in our DFT code (12 atoms): 514 s on 16 vCPUs (Intel Xeon)."]}